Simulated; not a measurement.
{"reaction": "Ru(CH2CHCHCH2)(CO)2 + N2H4 → Ru(CH2CHCHCH2)(NH2)2(CO)2", "what": "Oxidative addition in the gas: the metal inserts into the N–NH2 bond of N2H4.", "abbreviations": {"CH2CHCHCH2": "butadiene"}, "about": "One reaction of two uncharged molecules in the gas. The first is a precursor for atomic layer or chemical vapour deposition, a fragment of one or the product of its earlier exchanges, and the other a co-reactant, etchant, by-product or radical that it may meet. Such reactions run where doses overlap, and are only analogues of those on a surface. The reaction was listed by rule, so the same pair may react faster in another way, and its molecules may never have been made. Each is taken as a monomer, though some, such as BH3 and many of Al's, dimerise. Formulas show which atoms are joined, and no multiple bonds.", "method": {"program": "PySCF 2.15.1, in Gaussian basis sets with density fitting. Elements beyond Kr have scalar-relativistic core potentials, and lighter ones no relativity.", "search": "The learned potential OrbMol-v2 searched each molecule's shapes, conformers and spins. It sought the path from random guesses with the bonds half made, and by drawing the free molecules together, and followed each saddle down on both sides. Isomers of one complex are taken to interconvert freely.", "structures": "The lowest few forms of each molecule and the lowest path's saddles were relaxed in ωB97X-D3(BJ), in def2-TZVP with def2-SVP on C and H. So were that path's intermediates, and the reactants' complex and the deepest one where the potential binds them by over 34 kJ/mol, in one whole spin. That functional also gave the harmonic vibrations (by finite differences), the dipoles, the Mayer bond orders and the Hirshfeld charges, whose free atoms are spherical, spin-restricted Hartree–Fock ones.", "energies": "Single points on those structures in def2-TZVPD, with no counterpoise correction. ωB97M-V is the main method, and each molecule has the spin that is lowest in it. Open shells are unrestricted, and so is a singlet saddle, pair's complex or molecule with a partly filled d shell, where ωB97X-D3(BJ) finds that lower. Those states were tested for stability only in that functional, from which the others start. The d⁰ molecules of Cr, Ru and Os were tested too, unless a doubt says otherwise, but are taken as open shells only where all four functionals prefer that by 8 kJ/mol or more, since exact exchange favours it. Other singlet molecules are restricted and untested. r²SCAN has no exact exchange, and usually puts barriers too low. Spin–orbit coupling is left out, but for the levels of free O, OH and halogen atoms, which are from separate first-order PBE0 runs in our DFT code.", "thermal_terms": "Ideal gases at 1 bar, of rigid rotors with unscaled harmonic vibrations, each in one conformer. The entropy of modes under about 100 cm⁻¹ is damped by Grimme's formula. All the methods share these terms."}, "known_errors": ["Against measurements on small molecules, ωB97M-V missed three of our five marks. Its reaction enthalpies are off by 7 kJ/mol on average (8%) in 27 cases with no transition metal, which passed, and by 20 (24%) in 14 with one, which missed. Its 16 rates of abstraction are off threefold on average, which passed. Its 12 other rates are off twentyfold, and their changes between like cases by 106%, which missed. The worst are its only two of transition metals: Ti(NMe2)4 with NH3 is ten million times too slow, for no known reason, and Fe(CO)4 with H2, which changes spin, 20,000 times too fast. Its 20 activation energies are off by 7 kJ/mol (42%), which missed. In that order CCSD(T), which lacks that Ti case, is off by 6%, 16%, elevenfold, eightfold and 21%. Four more cases have no calculated rate. Nearly all the rates are of silanes and germanes, and none is of Mo, W, Ru, Rh or Ir, nor of an exchange between centres, a silylation, an addition to an oxo or a transfer of O.", "In 47 random cases with a rate, most of them small, a separate search from other random starts gave one over ten times higher in 1 (2%), by 300,000 times, and over ten times lower in 2.", "DFT refines only the potential's lowest saddle for a stage, unless that fails. "], "molecules": {"Ru(CH2CHCHCH2)(CO)2": {"spin": "singlet", "charges_e": ["Ru +0.31"], "dipole_D": 2.43, "symmetry_number": 1}, "N2H4": {"spin": "singlet", "reacting_bonds": ["N–N 1.42 Å, order 1.08"], "charges_e": ["N -0.23"], "dipole_D": 2.04, "symmetry_number": 2}, "Ru(CH2CHCHCH2)(NH2)2(CO)2": {"spin": "singlet", "reacting_bonds": ["Ru–N 2.00 Å, order 0.87", "Ru–N 1.94 Å, order 1.00"], "charges_e": ["Ru +0.44"], "dipole_D": 1.82, "symmetry_number": 1}}, "the_parted_bond_in_the_product": "N–N 2.68 Å, order 0.00", "reaction_enthalpy_at_298_K_kJ_mol": {"ωB97M-V": -80.7, "PW6B95-D3(BJ)": -77.1, "PBE0-D3(BJ)": -80.2, "r²SCAN-D4": -120.0, "range": "42.9 kJ/mol, 48% of their mean size", "signs": "agree"}, "of_which_zero_point_kJ_mol": -4.4, "reaction_entropy_at_298_K_J_mol_K": -152.0, "ωB97M-V_reaction_free_energy_at_1_bar_kJ_mol": {"100 °C": -23.7, "200 °C": -8.4, "300 °C": 6.4, "400 °C": 20.9}, "doubts": ["A single product has to lose its energy in collisions, so at a reactor's low pressure the rate can be far lower, or the product may fall apart in another way.", "Some of these results are doubtful; see the notes after them."], "notes_on_the_results": {"doubts": ["DFT didn't confirm the potential's lowest saddle for a stage of the singlet path, so the one given is from its next, which was up to 39 kJ/mol higher."]}, "run_times": ["search over shapes, conformers and spins, with the learned potential OrbMol-v2, 3 runs (6 to 21 atoms): 16 to 199 s each on 4 vCPUs (AMD EPYC).", "ωB97X-D3(BJ) relaxations and vibrations, and single points in four functionals, in PySCF (15 atoms): 1,144 s on 8 vCPUs (AMD EPYC).", "ωB97X-D3(BJ) relaxations and vibrations, and single points in four functionals, in PySCF (6 atoms): 35 s on 4 vCPUs (AMD EPYC).", "ωB97X-D3(BJ) relaxations and vibrations, and single points in four functionals, in PySCF (21 atoms): 3,778 s on 16 vCPUs (AMD EPYC).", "search for a reaction's path, with the learned potential OrbMol-v2, 3 runs (21 atoms): 1,378 to 1,763 s each on 16 vCPUs (AMD EPYC).", "ωB97X-D3(BJ) saddle search and vibrations, and single points in four functionals, in PySCF (21 atoms): 15,379 s on 16 vCPUs (AMD EPYC).", "ωB97X-D3(BJ) relaxation of a complex, its vibrations, and single points in four functionals, in PySCF (21 atoms): 1,666 s on 16 vCPUs (AMD EPYC).", "search for forms with the ligands in other places, with the learned potential OrbMol-v2 (21 atoms): 33 s on 4 vCPUs (AMD EPYC)."]}